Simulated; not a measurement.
{"series": "Adsorption of the compounds MH3 on Ru(0001), with a quarter layer of O in hcp hollows (2×2)", "what_changes": "the central atom M", "about": "These values are gathered from the members' own records, and the series may have further members that aren't given here. A pair of members is compared in the methods that have both. The methods disagree on it if two put it in opposite orders, each by more than any stated margin, and it's otherwise too close to tell if one is within that margin. Signs are counted likewise. A percentage is null where the mean size is within the margin. Agreement between methods doesn't show that they're right.", "quantities": [{"quantity": "adsorption energy, in eV", "methods_and_checks": ["Plane-wave PAW DFT, with one adsorbate in a periodic slab's cell. A learned potential proposed the poses, r²SCAN+rVV10 relaxed the best, and the other functionals took its lowest structure, which they relaxed again on metals and left as it was elsewhere, so another form may be lower in them. Each value is for the lowest structure found in which the adsorbate stays whole, counted from the clean slab and the free adsorbate, and is negative for binding. A member that reacted in every start, or in effect in its lowest structure, is missing. Reactions weren't searched for and no barrier was calculated, so a member with no remark on a lower product may be only metastable too. Members can also differ in their cell, as each one's coverage shows, and unlike surfaces in their slab's thickness and in how fully they're ended."], "members": [{"member": "BH3", "note": "1.0 per nm²; B bonded to the surface's Ru at 2.17 Å; counted from the monomer, though its vapour can be largely dimers; the search also met a lower product of a reaction, at -2.88 eV in r²SCAN+rVV10; its class is unchecked against measurements", "r²SCAN+rVV10": -2.4, "rev-vdW-DF2": -2.2, "vdW-DF2": -1.07, "RPBE": -1.62}, {"member": "PH3", "note": "1.0 per nm²; P bonded to the surface's Ru at 2.31 Å; the search also met a lower product of a reaction, at -2.10 eV in r²SCAN+rVV10; its class is unchecked against measurements", "r²SCAN+rVV10": -2.02, "rev-vdW-DF2": -1.82, "vdW-DF2": -1.29, "RPBE": -1.15}, {"member": "AsH3", "note": "1.0 per nm²; As bonded to the surface's Ru at 2.44 Å; the search also met a lower product of a reaction, at -3.17 eV in r²SCAN+rVV10; its class is unchecked against measurements", "r²SCAN+rVV10": -1.64, "rev-vdW-DF2": -1.44, "vdW-DF2": -0.93, "RPBE": -0.78}], "agreement": {"margin": 0.05, "all methods": {"on_each_member's_sign": {"agree": 3, "disagree": 0}, "on_each_pair's_order": {"agree": 2, "disagree": 1}}, "rev-vdW-DF2 against r²SCAN+rVV10": {"on_each_member's_sign": {"agree": 3, "disagree": 0}, "on_each_pair's_order": {"agree": 3, "disagree": 0}, "mean_difference": 0.2, "mean_absolute_difference_as_percent_of_the_mean_size": 9.9, "mean_absolute_difference_in_changes_between_members_as_percent_of_their_mean_size": 0.0}, "vdW-DF2 against r²SCAN+rVV10": {"on_each_member's_sign": {"agree": 3, "disagree": 0}, "on_each_pair's_order": {"agree": 2, "disagree": 1}, "mean_difference": 0.923, "mean_absolute_difference_as_percent_of_the_mean_size": 45.7, "mean_absolute_difference_in_changes_between_members_as_percent_of_their_mean_size": 81.6}, "RPBE against r²SCAN+rVV10": {"on_each_member's_sign": {"agree": 3, "disagree": 0}, "on_each_pair's_order": {"agree": 3, "disagree": 0}, "mean_difference": 0.837, "mean_absolute_difference_as_percent_of_the_mean_size": 41.4, "mean_absolute_difference_in_changes_between_members_as_percent_of_their_mean_size": 11.8}}}]}